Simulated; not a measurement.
{"property": "nucleation of a metal on a surface: a small cluster, flat against heaped", "metal": "Ta", "atoms": 5, "substrate": "bare β-Mo₂N(001)", "series": ["Ta clusters on bare β-Mo₂N(001), by the number of atoms", "Clusters of 5 atoms on bare β-Mo₂N(001), by the metal", "Clusters of 5 Ta atoms, by the substrate"], "slab": "The slab was cut from the bulk crystal, with 4 atomic layers. The lowest 2 are held at the bulk's places. Its cell has 96 atoms. In r²SCAN+rVV10 this slab is slightly lower with weak magnetic moments, which may be an artefact of the functional.", "method": "Plane-wave PAW DFT, with a dipole correction, a 3×3 k-mesh and 0.15 eV of Gaussian smearing, from which the energies are extrapolated to none. PBEsol (cutoff 510 eV) chose the structures. r²SCAN+rVV10 (510 eV) and RPBE (510 eV) relaxed those again wherever they give a value, with no wider search. All are on r²SCAN+rVV10's lattice. In the DFT code each final energy had a search for lower electronic states with collinear spins, which doesn't try every magnetic order. There is no spin–orbit, zero-point or thermal term, and no vibrations were calculated. The free atom is in each method's lowest state, which needn't be the real atom's.", "search": "The learned potentials PET-MAD-S v1.6.0 and PET-OMat-S v1.0.0 (with D3) and a third one relaxed 470 random, grown and altered starts, and any that split or came within 4.3 Å of its periodic image was dropped. PBEsol at 450 eV on a 2×2 k-mesh shifted off Γ began to relax 24 of their low structures, and went on with 6, of which 3 had the full settings. A potential also chose some of the relaxations' steps, but every structure here ends on DFT's own forces (at most 0.06 eV/Å, or 0.08 in the other relaxed methods).", "definitions": "A cluster is heaped if an atom sits on top of others, or stands over 1.2 Å above one and clearly further from the slab, so an upright one counts. Any other is called flat, and can be tilted, puckered or even three-dimensional. Either may be a saddle. One under which a bond of the slab has parted counts apart, as reacted. Reactions, alloying and defects weren't searched for. But for their difference, the energies are of the lower of flat and heaped, and a positive binding is a gain.", "known_errors": "This method missed our own marks against measurements. In r²SCAN+rVV10, dimers' binding on metals had a median error of 47% (0.09 eV; always guessing the measured median gives 34%), too strong in 6 of 14, with the right sign in 10 of 11 changes over 0.1 eV. Lone atoms' binding, nearly all on metals, had a median error of 26% (0.53 eV; always guessing the measured median gives 15%), too strong in 21 of 26, with the right sign in 48 of 62 changes over 0.1 eV. Whether the flat cluster of six is the lower gave the observed wetting in 50 of 59 pairs, and wrongly said 'wets' in 9 and 'does not wet' in 0, while guessing that metals alone are wetted gets 50. No nitride, silica or passivated face was among these. A search of twice the effort from another seed, on 25 random pairs of this sort, ended over 0.1 eV lower for 8 of 129 structures and as much higher for 1 (by at most 1.2 eV, or 11% of that one's binding against free atoms). It found 6 forms that the first hadn't, and missed 3. With a denser mesh (and a metal one layer thicker) or a wider sheet, the binding per atom of 12 clusters of four against free atoms moved by at most 0.09 eV (2%). Heaped less flat moved by at most 0.11 eV (10% of its mean size), but for one case whose new search missed the lowest heap, by 2.0 eV.", "doubts": ["Some of these results are doubtful; see the notes after them."], "energies_eV": {"heaped less flat, for the whole cluster (positive if flat is lower)": {"PBEsol": -0.08, "r²SCAN+rVV10": -0.13, "RPBE": -0.32}, "binding per atom, against lone adatoms": {"PBEsol": 0.73, "r²SCAN+rVV10": 0.87, "RPBE": 0.86}, "binding of the last atom, against a lone adatom": {"PBEsol": 0.89, "r²SCAN+rVV10": 1.0, "RPBE": 1.09}, "energy per atom over the bulk metal": {"PBEsol": 1.14, "r²SCAN+rVV10": 1.15, "RPBE": 1.22}, "binding per atom, against free atoms": {"PBEsol": 7.8, "r²SCAN+rVV10": 7.15, "RPBE": 6.25}, "binding against two clusters, of 3 and 2 atoms": {"PBEsol": 2.0, "r²SCAN+rVV10": 2.21, "RPBE": 2.15}}, "agreement_on_the_sign": {"heaped less flat, for the whole cluster (positive if flat is lower)": "all 3 methods agree", "binding per atom, against lone adatoms": "all 3 methods agree"}, "reacted_over_the_lowest_intact_in_PBEsol_eV": -0.24, "structures_in_PBEsol": {"surface_cell_ang": [[12.01, 0.0], [0.0, 12.01]], "flat": {"shape": "planar", "raised_atoms": 0, "distances_between_neighbours_ang": [2.65, 2.68, 2.75, 2.78, 2.8, 3.3], "each_atom's_nearest_in_the_slab_ang": ["Mo 2.54, Mo 2.76, Mo 2.79", "Mo 2.56, Mo 2.70, Mo 2.76", "N 1.98", "N 2.00", "Mo 2.58, Mo 2.58, Mo 2.66, Mo 2.69"], "heights_over_the_clean_slab's_highest_atom_but_H_ang": [1.58, 1.51, 1.61, 1.61, 1.25], "largest_move_of_a_slab_atom_but_H_ang": 0.4, "bader_charge_e": 1.43, "atoms'_Hirshfeld_moments_muB": [0.0, 0.0, 0.0, 0.0, 0.0], "moment_of_the_cell_muB": 0.0, "work_function_eV": 3.72, "binding_within_the_cluster_lifted_off_and_frozen_eV": 17.41, "binding_of_that_frozen_cluster_to_the_slab_eV": 21.49, "distance_to_its_periodic_image_ang": 6.5, "atoms_from_its_middle_ang": ["Ta -2.04 -0.84 0.07", "Ta 0.32 1.47 0.00", "Ta -2.45 1.78 0.10", "Ta 0.69 -1.18 0.10", "Ta 3.47 -1.22 -0.26"], "nearest_slab_atoms_ang": ["N -2.45 1.88 -1.88", "N 0.53 -1.32 -1.89", "Mo -0.89 0.27 -1.91", "Mo 2.11 -2.77 -1.81", "Mo 2.18 0.49 -1.69", "Mo 5.07 -2.72 -1.78", "Mo 5.11 0.29 -1.78", "Mo -3.88 0.20 -1.70", "Mo -0.79 3.31 -1.74", "Mo -1.07 -2.74 -1.73", "Mo -3.96 3.34 -1.86", "Mo 2.06 3.31 -1.80", "Mo -3.87 -2.67 -1.79", "Mo 3.62 -1.19 -3.52", "N 3.64 -4.31 -1.56"]}, "heaped": {"shape": "three-dimensional", "raised_atoms": 1, "distances_between_neighbours_ang": [2.56, 2.56, 2.56, 2.56, 3.1, 3.1, 3.1, 3.1], "each_atom's_nearest_in_the_slab_ang": ["Mo 2.66, Mo 2.70, Mo 2.70, Mo 2.73", "N 2.00", "N 2.00", "Mo 3.02", "Mo 2.67, Mo 2.70, Mo 2.70, Mo 2.73"], "heights_over_the_clean_slab's_highest_atom_but_H_ang": [1.44, 1.63, 1.63, 2.86, 1.44], "largest_move_of_a_slab_atom_but_H_ang": 0.38, "bader_charge_e": 1.45, "atoms'_Hirshfeld_moments_muB": [0.0, 0.0, 0.0, 0.0, 0.0], "moment_of_the_cell_muB": 0.0, "work_function_eV": 3.78, "binding_within_the_cluster_lifted_off_and_frozen_eV": 20.42, "binding_of_that_frozen_cluster_to_the_slab_eV": 18.56, "distance_to_its_periodic_image_ang": 8.9, "atoms_from_its_middle_ang": ["Ta 1.50 1.50 -0.36", "Ta -1.59 1.59 -0.17", "Ta 1.59 -1.59 -0.17", "Ta 0.00 0.00 1.06", "Ta -1.50 -1.50 -0.36"], "nearest_slab_atoms_ang": ["N -1.52 1.52 -2.17", "N 1.52 -1.52 -2.17", "Mo 0.00 0.00 -1.97", "Mo 3.07 0.06 -2.01", "Mo -0.06 -3.07 -2.01", "Mo 0.06 3.07 -2.01", "Mo -3.07 -0.06 -2.01", "Mo -3.00 -3.00 -2.08", "Mo 3.00 3.00 -2.08", "Mo 3.02 -3.02 -2.12", "Mo -3.02 3.02 -2.12"]}, "reacted": {"shape": "planar", "distances_between_neighbours_ang": [2.6, 2.61, 2.71, 2.76, 2.85, 2.92], "each_atom's_nearest_in_the_slab_ang": ["Mo 2.60, Mo 2.76, Mo 2.85, Mo 2.97", "N 2.07", "N 2.08", "N 1.92", "Mo 2.66, Mo 2.72, Mo 2.73, Mo 2.89"], "heights_over_the_clean_slab's_highest_atom_but_H_ang": [1.47, 1.75, 1.72, 1.43, 1.47], "slab_bonds_parted": {"Mo–N": 3}, "largest_move_of_a_slab_atom_but_H_ang": 1.86, "bader_charge_e": 1.83, "atoms'_Hirshfeld_moments_muB": [0.0, 0.0, 0.0, 0.0, 0.0], "moment_of_the_cell_muB": 0.0, "work_function_eV": 3.77, "distance_to_its_periodic_image_ang": 6.5, "atoms_from_its_middle_ang": ["Ta 0.73 1.26 -0.10", "Ta 0.16 -1.26 0.18", "Ta -1.92 0.79 0.15", "Ta 3.57 0.95 -0.14", "Ta -2.54 -1.74 -0.10"], "nearest_slab_atoms_ang": ["N 3.66 2.84 -0.47", "N 0.54 -1.82 -1.78", "N -2.55 1.43 -1.73", "Mo -1.03 -0.18 -2.01", "Mo 5.02 -0.19 -1.94", "Mo 1.97 -0.25 -1.81", "Mo -1.10 -3.20 -1.79", "Mo -4.01 -3.18 -1.87", "Mo -4.03 -0.22 -1.82", "Mo 2.12 2.96 -1.78", "Mo -0.86 2.90 -1.80", "Mo 5.11 2.95 -1.80", "N -5.54 -1.71 -1.59", "N -2.50 -4.76 -1.57"]}}, "lone_adatom": {"binding_against_the_free_atom_eV": {"PBEsol": 7.07, "r²SCAN+rVV10": 6.28, "RPBE": 5.4}, "in_PBEsol": {"each_atom's_nearest_in_the_slab_ang": ["Mo 2.55, Mo 2.55, Mo 2.57, Mo 2.58"], "heights_over_the_clean_slab's_highest_atom_but_H_ang": [1.17], "largest_move_of_a_slab_atom_but_H_ang": 0.11, "bader_charge_e": 0.26, "atoms'_Hirshfeld_moments_muB": [0.0], "moment_of_the_cell_muB": 0.0, "work_function_eV": 3.76}}, "free_atom's_unpaired_electrons": {"PBEsol": 3.0, "r²SCAN+rVV10": 3.0, "RPBE": 3.0}, "bulk_metal_cohesive_energy_eV": {"PBEsol": 8.93, "r²SCAN+rVV10": 8.3, "RPBE": 7.48}, "clean_slab_in_PBEsol": {"work_function_eV": 3.91}, "other_runs": "Those of the lone adatom, the clean slab and the other references are in this pair's record of two atoms, and each smaller cluster's in its own.", "notes_on_the_results": {"doubts": ["With 2, 3, 4 and 5 Ta a reacted structure lies lower in PBEsol, so the intact ones that the energies use are only metastable.", "The clean slab is magnetic in r²SCAN+rVV10, which may be an artefact, and the energies there include whatever of that magnetism the metal quenches."]}, "run_times": ["relaxations with a learned potential, and not DFT, 5 runs (101 atoms): 1 to 20 s each on one shared H100.", "search for a cluster's structures on the learned potential PET-MAD-S v1.6.0 (101 atoms): 658 s on 8 vCPUs (AMD EPYC).", "search for a cluster's structures on the learned potential PET-OMat-S v1.0.0 (101 atoms): 426 s on 8 vCPUs (AMD EPYC).", "PBEsol points of a first look at a cluster, in the DFT code, 10 runs (101 atoms): 92 to 238 s each on 8 vCPUs (AMD EPYC, AMD EPYC 9755, Intel Xeon).", "PBEsol points of a first look at a cluster (first steps chosen on PET-OMat-S v1.0.0, corrected to them), in the DFT code, 9 runs (101 atoms): 96 to 284 s each on 8 vCPUs (AMD EPYC, AMD EPYC 9755, Intel Xeon).", "PBEsol points of a first look at a cluster (first steps chosen on PET-MAD-S v1.6.0, corrected to them), in the DFT code, 5 runs (101 atoms): 127 to 465 s each on 8 vCPUs (AMD EPYC, AMD EPYC 9755, Intel Xeon).", "PBEsol points that relax a cluster (first steps chosen on PET-OMat-S v1.0.0, corrected to them), in the DFT code, 4 runs (101 atoms): 353 to 627 s each on 8 vCPUs (AMD EPYC 9755, Intel Xeon).", "PBEsol points that relax a cluster (first steps chosen on PET-MAD-S v1.6.0, corrected to them), in the DFT code (101 atoms): 497 s on 8 vCPUs (Intel Xeon).", "PBEsol points that relax a cluster, in the DFT code (101 atoms): 362 s on 8 vCPUs (Intel Xeon).", "PBEsol points that relax a cluster, with the search for lower states (first steps chosen on PET-OMat-S v1.0.0, corrected to them), in the DFT code, 3 runs (101 atoms): 868 to 1,074 s each on 32 vCPUs (AMD EPYC 9755, Intel Xeon).", "r²SCAN+rVV10 points that relax a cluster, with the search for lower states (first steps chosen on PET-OMat-S v1.0.0, corrected to them), in the DFT code, 2 runs (101 atoms): 1,143 to 1,834 s each on 32 vCPUs (AMD EPYC).", "RPBE points that relax a cluster, with the search for lower states (first steps chosen on PET-OMat-S v1.0.0, corrected to them), in the DFT code, 2 runs (101 atoms): 803 to 1,013 s each on 32 vCPUs (AMD EPYC).", "PBEsol single points of a cluster lifted off its slab, with the search for lower states, in the DFT code, 2 runs (5 atoms): 344 to 394 s each on 8 vCPUs (Intel Xeon)."]}